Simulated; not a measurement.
{"formula": "Na6WN4", "space_group": "P6_3mc", "property": "effective masses", "method": {"name": "r²SCAN without spin–orbit coupling or phonons, as the bare bands' conductivity masses, averaged over each edge's carriers at 300 K", "program": "The DFT code and BoltzTraP2 26.3.1", "known_error": "We have no test on bands as narrow as its holes', whose masses depend strongly on the functional, and whose real carriers often hop as small polarons, while in our tests the electrons' masses of 12 semiconductors were 8% off HSE06's."}, "notes": ["A carrier's mass is the harmonic mean over directions.", "The distance to the next band is the least at one k-point, among the states within 0.1 eV of the edge.", "The remaining notes are on the crystal's structure and ground state.", "The gap in r²SCAN is typically 20 to 30% too narrow, by our tests."], "structure": {"cell": {"a": 7.819, "c": 6.09}, "sites": [["Na", "6c", 0.1413, 0.8587, 0], ["Na", "6c", 0.4594, 0.5406, 0.3095], ["W", "2b", "1/3", "2/3", 0.7163], ["N", "2b", "1/3", "2/3", 0.0239], ["N", "6c", 0.2011, 0.7989, 0.6145]], "relaxed_in": "r²SCAN", "starting_structure": "a guess, made by putting other elements into another crystal's structure, and relaxing or resizing it with learned potentials"}, "values": {"electron_mass_mₑ": 2.5, "electron_masses_by_direction_mₑ": {"in the ab plane": 5.3, "along c": 1.2}, "electron_density_of_states_mass_mₑ": 2.6, "effective_density_of_conduction_states_at_300_K_per_cm3": 1e+20, "conduction_bottom_at": "Γ", "distance_to_the_next_conduction_band_eV": 1.49, "hole_mass_mₑ": 6.8, "hole_masses_by_direction_mₑ": {"in the ab plane": 6.3, "along c": 8.3}, "hole_density_of_states_mass_mₑ": 11, "effective_density_of_valence_states_at_300_K_per_cm3": 8.8e+20, "valence_top_at": "Γ", "distance_to_the_next_valence_band_eV": 0.0}, "ground_state": {"method": "r²SCAN", "program": "dft", "energy_above_hull_meV_per_atom": 0, "magnetic_order": "none"}, "run_times": {"this_property": ["r²SCAN single point with band energies, 2 runs (22 atoms, 36 k-points): 11 s (bands at 24 k-points) and 11 s (bands at 18 k-points) on 4 vCPUs (AMD EPYC).", "r²SCAN single point with band energies, 4 runs (22 atoms, 36 k-points): from 20 s (bands at 145 k-points) to 63 s (bands at 320 k-points) on 16 vCPUs, summing to 2.3 min.", "BoltzTraP2, band interpolation and Boltzmann transport (22 atoms, 7 bands, 284 irreducible k-points): 14 s on 4 vCPUs (AMD EPYC).", "Together these used 39 vCPU-minutes."]}}